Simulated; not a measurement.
{"material": "P4₂/mnm GeO₂(100) on I4₁/amd Mg₂NF(001)", "family": "junctions of semiconductors and insulators", "design": {"substrate": "Mg2NF", "film": "GeO2", "fit": 1}, "method": "One abrupt interface between two stoichiometric slabs in vacuum, at 0 K, with the film strained to the substrate. Indices are on the axes of each space group's standard setting. Each crystal was relaxed beforehand in r²SCAN+rVV10 in VASP. The learned potential PET-MAD ranked its faces and endings, and with D3 chose the arrangement, and but for magnetic metals and some other magnets set the film's thinning and inner displacements and each slab's far face, which DFT holds as they are. r²SCAN+rVV10 in our DFT code (PAW, 480 eV, dipole correction) relaxed up to 6 Å on each side of the interface, and the same atoms of each slab alone, for up to three pairs of endings. The values are those of the pair with the highest work of separation less the cost of its two cuts, which is the potential's less what the bare slabs gain in DFT. Band edges are those of the unstrained bulk crystals in HSE06, plus any spin–orbit shift from r²SCAN in VASP, lined up by the atoms' potentials in each slab's middle, and followed to the interface along any field there.", "check_against_measurements": {"summary": "The valence offsets were compared with published measurements on 103 pairs, whatever face was measured, and the conduction offsets on 40, many of them derived from measured gaps. They were 0.91 and 0.93 eV off (root mean square). Half of the valence offsets were within 0.38 eV, but 19 missed by over 1 eV, and the worst by 3.9 eV. Sorted afterwards, those with a face that is said to be made neutral by a partly filled plane, or with a warning of a field, did no better than predicting no change, and those with a gap of over 6 eV were about 1.2 eV off. The work and the dipole are unchecked. About a fifth of the library was added after this comparison: most of its magnets, ordered alloys and semimetals, every crystal of over 24 atoms, and those with Pr, Nd or a noble gas.", "properties": {"valence offset": {"bar": "missed, with a mean error in a change of 0.92 eV, against a bar of 0.35 and 1.76 for predicting no change", "least_change_taken_as_resolved": "0.95 eV"}, "conduction offset": {"bar": "missed, with a mean error in a change of 0.70 eV, against a bar of 0.35 and 1.42 for predicting no change", "least_change_taken_as_resolved": "0.95 eV"}}}, "known_limit": "Our DFT code often warns that a k-mesh, which is shifted off Γ, lacks the crystal's symmetry. For 107 bulk crystals with that warning, the HSE06 gaps were within 0.1 eV of VASP's. Its effect on the slabs is untested.", "warnings": ["Nothing tests how far the two crystals would react in time, or whether this interface could be grown. Other faces, endings or oxygen contents can give very different values."], "substrate": {"formula": "Mg2NF", "space_group": "I4_1/amd", "lattice_lengths_A": [4.156, 4.156, 9.986], "face": "(001)", "cells_in_the_ending": 1, "outer_planes_before_relaxing": "Mg, NF at 0.4 Å, Mg at 0.7 Å, Mg at 2.5 Å", "on_the_relaxed_bare_face": "each element's outermost atom lies at a depth of 0.0 Å for Mg, 0.1 Å for F and 0.3 Å for N", "hse06_gap_eV": 3.67, "r2scan_rvv10_gap_without_spin_orbit_coupling_eV": 2.93, "spin_orbit_coupling_included": false, "bare_ionisation_energy_eV": 4.92, "bare_electron_affinity_eV": 1.25}, "film": {"formula": "GeO2", "space_group": "P4_2/mnm", "lattice_lengths_A": [4.4, 4.4, 2.875], "face": "(100)", "cells_in_the_ending": 1, "outer_planes_before_relaxing": "O, Ge at 0.9 Å, O at 1.7 Å, O at 2.2 Å", "on_the_relaxed_bare_face": "each element's outermost atom lies at a depth of 0.0 Å for O and 1.0 Å for Ge", "note": "The lattice lengths are the unstrained crystal's, and the bare levels the strained film's.", "hse06_gap_eV": 3.75, "r2scan_rvv10_gap_without_spin_orbit_coupling_eV": 2.51, "spin_orbit_coupling_included": true, "bare_ionisation_energy_eV": 9.55, "bare_electron_affinity_eV": 5.8}, "fit": "4 cells of GeO₂(100) on 3 of Mg₂NF(001), with [001] along [110], in 51.8 Å² and 192 atoms; the film is strained by +2.2% and +0.2% in the plane and −1.3% along its normal", "values": {"valence_offset_eV": -2.07, "conduction_offset_eV": -1.99, "work_of_separation_J_per_m2": 1.12, "shortest_distance_across_A": 1.88, "interface_dipole_eV": 2.56, "alignment": "staggered (type II), with the lower conduction edge in GeO₂ and the higher valence edge in Mg₂NF"}, "standard_errors": {}, "definitions": {"valence_offset_eV": "The film's valence edge less the substrate's.", "conduction_offset_eV": "The film's conduction edge less the substrate's.", "work_of_separation_J_per_m2": "The energy to part the interface into two relaxed slabs, with the film still strained.", "shortest_distance_across_A": "The shortest distance between an atom of the substrate and one of the film.", "interface_dipole_eV": "How far joining raises the film's levels against the substrate's, from where a common vacuum level puts them."}, "search": ["the learned potential PET-MAD, with D3's dispersion, relaxed 32 placings, and has a work of separation of 1.06 J/m² for this one", "Mg₂NF ends, before relaxing and in one cell of its face, in Mg, NF at 0.4 Å, Mg at 0.7 Å, Mg at 2.5 Å", "GeO₂ ends, before relaxing and in one cell of its face, in O, Ge at 0.9 Å, O at 1.7 Å, O at 2.2 Å"], "other_endings": [], "bonding": "shortest distance across 1.88 Å (Ge–N, the film's atom first); contacts within 1.17 times their covalent radii and 0.7 Å of both atoms' shortest: Ge–N 1.9 per nm² at 1.88 Å, O–Mg 7.7 per nm² at 1.94–2.12 Å", "structure": {"cell_A": [[4.156, 4.156, 0.0], [-8.312, 4.156, 0.0], [0.0, 0.0, 50.4]], "symbols": "Mg N F Mg Mg N F Mg Mg N F Mg Mg N F Mg Mg N F Mg Mg N F Mg Mg N F Mg Mg N F Mg Mg N F Mg Mg N F Mg Mg N F Mg Mg N F Mg Mg N F Mg Mg N F Mg Mg N F Mg Mg N F Mg Mg N F Mg Mg N F Mg Mg N F Mg Mg N F Mg Mg N F Mg Mg N F Mg Mg N F Mg Mg N F Mg O Ge O O Ge O O Ge O O Ge O O Ge O O Ge O O Ge O O Ge O O Ge O O Ge O O Ge O O Ge O O Ge O O Ge O O Ge O O Ge O O Ge O O Ge O O Ge O O Ge O O Ge O O Ge O O Ge O O Ge O O Ge O O Ge O O Ge O O Ge O O Ge O O Ge O O Ge O O Ge O", "substrate_atoms": 96, "positions_from_the_learned_potential_A": [[-2.08, 6.23, 6.61], [-6.24, 4.16, 6.94], [-0.0, 6.23, 6.67], [-4.16, 4.15, 7.2], [-6.24, 4.16, 9.04], [-4.16, 4.16, 9.41], [-2.08, 6.23, 9.47], [-4.16, 6.23, 9.8], [-4.16, 4.16, 11.54], [-0.0, 6.23, 11.91], [-6.23, 4.16, 11.91], [-2.08, 6.23, 12.28], [-0.0, 6.23, 14.04], [-2.08, 6.23, 14.41], [-4.16, 4.16, 14.41], [-2.08, 4.16, 14.78], [-2.08, 6.23, 16.54], [-6.23, 4.16, 16.91], [-0.0, 6.23, 16.91], [-4.16, 4.16, 17.27], [-6.23, 4.16, 19.03], [-4.16, 4.16, 19.4], [-2.08, 6.23, 19.4], [-4.16, 6.23, 19.77], [-4.17, 4.16, 21.53], [-4.18, 2.1, 21.86], [-6.24, 4.15, 21.91], [-2.11, 6.21, 22.31], [-4.14, 2.11, 24.05], [-2.04, 6.19, 24.42], [-4.14, 4.13, 24.65], [-1.97, 4.09, 24.79], [2.07, 2.08, 6.61], [2.07, 4.16, 6.94], [-4.16, 6.23, 6.67], [4.15, 4.15, 7.2], [2.08, 4.16, 9.04], [4.15, 4.16, 9.41], [-6.24, 6.23, 9.47], [-0.0, 2.08, 9.8], [-4.16, 8.31, 11.54], [-4.16, 6.23, 11.91], [2.08, 4.16, 11.91], [2.08, 2.08, 12.28], [-4.16, 6.23, 14.04], [2.08, 2.08, 14.41], [4.16, 4.16, 14.41], [-6.23, 4.16, 14.78], [2.08, 2.08, 16.54], [2.08, 4.16, 16.91], [-4.16, 6.23, 16.91], [0.0, 0.0, 17.27], [2.08, 4.16, 19.03], [-4.16, 8.31, 19.4], [2.08, 2.08, 19.4], [0.0, 2.08, 19.77], [-4.14, 8.3, 21.54], [-4.15, 6.23, 21.89], [2.08, 4.16, 21.75], [-6.2, 6.25, 22.26], [-4.16, 6.23, 24.33], [2.04, 2.12, 24.32], [-0.02, 0.02, 24.5], [-6.26, 4.18, 24.7], [-2.08, 2.08, 6.61], [-2.08, 4.16, 6.94], [-0.0, 2.08, 6.67], [-0.0, 4.15, 7.2], [-2.08, 4.16, 9.04], [-0.0, 4.16, 9.41], [-2.08, 2.08, 9.47], [-0.0, 6.23, 9.8], [-0.0, 4.16, 11.54], [-0.0, 2.08, 11.91], [-2.08, 4.16, 11.91], [-2.08, 2.08, 12.28], [-0.0, 2.08, 14.04], [-2.08, 2.08, 14.41], [-0.0, 4.16, 14.41], [2.08, 4.16, 14.78], [-2.08, 2.08, 16.54], [-2.08, 4.16, 16.91], [-0.0, 2.08, 16.91], [0.0, 4.16, 17.27], [-2.08, 4.16, 19.03], [-0.0, 4.16, 19.4], [-2.08, 2.08, 19.4], [-4.16, 2.08, 19.77], [-0.0, 4.16, 21.57], [0.02, 2.06, 21.84], [-2.07, 4.16, 21.73], [-2.08, 2.09, 22.16], [-0.01, 2.07, 23.99], [-2.07, 2.09, 24.18], [0.0, 4.16, 24.1], [2.01, 4.2, 24.65], [-3.62, 3.62, 43.79], [-4.3, 2.22, 42.83], [-2.5, 2.51, 42.04], [-5.16, 3.09, 41.47], [-4.76, 4.76, 40.64], [0.88, 5.36, 39.79], [-3.8, 3.8, 39.33], [-4.24, 2.16, 38.47], [-2.61, 2.62, 37.6], [-5.21, 3.14, 37.17], [-4.76, 4.76, 36.3], [0.88, 5.35, 35.43], [-3.79, 3.79, 35.0], [-4.24, 2.16, 34.13], [-2.61, 2.62, 33.25], [-5.21, 3.14, 32.82], [-4.76, 4.76, 31.95], [0.89, 5.35, 31.05], [-3.81, 3.81, 30.57], [-4.24, 2.16, 29.77], [-2.58, 2.57, 28.88], [-5.09, 3.02, 28.31], [-4.83, 4.83, 27.64], [1.2, 4.99, 26.52], [-0.5, 0.5, 43.79], [2.97, 3.26, 42.83], [-3.54, 7.7, 42.04], [2.11, 4.12, 41.47], [-1.64, 1.64, 40.64], [-4.32, 6.4, 39.79], [-0.68, 0.68, 39.33], [3.03, 3.2, 38.47], [-3.65, 7.81, 37.6], [2.06, 4.18, 37.17], [-1.64, 1.64, 36.3], [-4.31, 6.39, 35.43], [-0.67, 0.67, 35.0], [3.03, 3.2, 34.13], [-3.65, 7.81, 33.25], [2.06, 4.18, 32.82], [-1.64, 1.64, 31.95], [-4.31, 6.38, 31.07], [-0.67, 0.69, 30.61], [3.04, 3.2, 29.82], [-3.6, 7.75, 28.93], [2.18, 4.08, 28.43], [-1.67, 1.68, 27.6], [-4.2, 6.24, 26.63], [-1.54, 5.7, 43.79], [-2.23, 4.3, 42.83], [-0.43, 4.58, 42.04], [-3.09, 5.16, 41.47], [-2.68, 6.84, 40.64], [-1.2, 3.28, 39.79], [-1.72, 5.88, 39.33], [-2.16, 4.24, 38.47], [-0.54, 4.7, 37.6], [-3.13, 5.22, 37.17], [-2.68, 6.84, 36.3], [-1.19, 3.27, 35.43], [-1.71, 5.87, 35.0], [-2.16, 4.24, 34.13], [-0.54, 4.7, 33.25], [-3.13, 5.22, 32.82], [-2.68, 6.84, 31.95], [-1.2, 3.27, 31.05], [-1.73, 5.89, 30.57], [-2.16, 4.24, 29.77], [-0.49, 4.66, 28.89], [-3.02, 5.09, 28.32], [-2.74, 6.87, 27.58], [-1.01, 3.13, 26.61], [1.57, 2.58, 43.79], [0.89, 1.18, 42.83], [-5.62, 5.62, 42.04], [0.03, 2.05, 41.47], [0.44, 3.72, 40.64], [-6.4, 4.32, 39.79], [1.4, 2.76, 39.33], [0.95, 1.12, 38.47], [-5.73, 5.74, 37.6], [-0.02, 2.1, 37.17], [0.43, 3.72, 36.3], [-6.39, 4.31, 35.43], [1.4, 2.75, 35.0], [0.95, 1.12, 34.13], [-5.73, 5.74, 33.25], [-0.02, 2.1, 32.82], [0.43, 3.72, 31.95], [-6.38, 4.3, 31.07], [1.38, 2.76, 30.61], [0.97, 1.1, 29.81], [-5.69, 5.69, 28.95], [0.1, 1.97, 28.35], [0.43, 3.72, 27.65], [-6.3, 4.23, 26.7]], "relaxed_positions_A": [[-2.08, 6.23, 6.61], [-6.24, 4.16, 6.94], [-0.0, 6.23, 6.67], [-4.16, 4.15, 7.2], [-6.24, 4.16, 9.04], [-4.16, 4.16, 9.41], [-2.08, 6.23, 9.47], [-4.16, 6.23, 9.8], [-4.16, 4.16, 11.54], [0.0, 6.23, 11.91], [-6.23, 4.16, 11.91], [-2.08, 6.23, 12.28], [0.0, 6.23, 14.04], [-2.08, 6.23, 14.41], [-4.16, 4.16, 14.41], [-2.08, 4.16, 14.78], [-2.08, 6.23, 16.54], [-6.23, 4.16, 16.91], [0.0, 6.23, 16.91], [-4.16, 4.16, 17.27], [-6.23, 4.16, 19.03], [-4.16, 4.16, 19.4], [-2.08, 6.23, 19.4], [-4.16, 6.23, 19.77], [-4.18, 4.17, 21.59], [-4.23, 2.1, 21.91], [-6.23, 4.13, 22.23], [-2.11, 6.21, 22.08], [-4.13, 2.11, 24.13], [-1.95, 6.1, 25.07], [-4.23, 4.17, 24.38], [-1.9, 3.96, 24.98], [2.07, 2.08, 6.61], [2.07, 4.16, 6.94], [-4.16, 6.23, 6.67], [4.15, 4.15, 7.2], [2.08, 4.16, 9.04], [4.15, 4.16, 9.41], [-6.24, 6.23, 9.47], [-0.0, 2.08, 9.8], [-4.16, 8.31, 11.54], [-4.16, 6.23, 11.91], [2.08, 4.16, 11.91], [2.08, 2.08, 12.28], [-4.16, 6.23, 14.04], [2.08, 2.08, 14.41], [4.16, 4.16, 14.41], [-6.23, 4.16, 14.78], [2.08, 2.08, 16.54], [2.08, 4.16, 16.91], [-4.16, 6.23, 16.91], [0.0, 0.0, 17.27], [2.08, 4.16, 19.03], [-4.16, 8.31, 19.4], [2.08, 2.08, 19.4], [0.0, 2.08, 19.77], [-4.16, 8.33, 21.56], [-4.13, 6.24, 21.94], [2.07, 4.18, 21.74], [-6.21, 6.3, 22.27], [-4.22, 6.26, 24.4], [2.01, 2.23, 24.31], [0.07, -0.0, 24.43], [-6.26, 4.39, 24.69], [-2.08, 2.08, 6.61], [-2.08, 4.16, 6.94], [-0.0, 2.08, 6.67], [-0.0, 4.15, 7.2], [-2.08, 4.16, 9.04], [-0.0, 4.16, 9.41], [-2.08, 2.08, 9.47], [-0.0, 6.23, 9.8], [0.0, 4.16, 11.54], [0.0, 2.08, 11.91], [-2.08, 4.16, 11.91], [-2.08, 2.08, 12.28], [0.0, 2.08, 14.04], [-2.08, 2.08, 14.41], [0.0, 4.16, 14.41], [2.08, 4.16, 14.78], [-2.08, 2.08, 16.54], [-2.08, 4.16, 16.91], [0.0, 2.08, 16.91], [0.0, 4.16, 17.27], [-2.08, 4.16, 19.03], [0.0, 4.16, 19.4], [-2.08, 2.08, 19.4], [-4.16, 2.08, 19.77], [-0.01, 4.15, 21.57], [0.01, 2.07, 21.84], [-2.1, 4.17, 21.79], [-2.1, 2.09, 22.17], [-0.02, 2.11, 23.98], [-2.08, 2.09, 24.19], [-0.07, 4.21, 24.04], [1.99, 4.24, 24.67], [-3.5, 3.53, 43.64], [-4.18, 2.13, 42.67], [-2.38, 2.42, 41.89], [-5.04, 3.0, 41.32], [-4.64, 4.67, 40.49], [1.0, 5.27, 39.64], [-3.68, 3.71, 39.18], [-4.12, 2.07, 38.32], [-2.49, 2.53, 37.45], [-5.09, 3.05, 37.02], [-4.64, 4.67, 36.15], [1.01, 5.26, 35.28], [-3.67, 3.7, 34.85], [-4.12, 2.07, 33.97], [-2.49, 2.53, 33.1], [-5.09, 3.05, 32.67], [-4.64, 4.67, 31.8], [0.97, 5.3, 30.95], [-3.71, 3.74, 30.41], [-4.14, 2.09, 29.6], [-2.43, 2.45, 28.8], [-4.89, 2.9, 28.08], [-4.73, 4.73, 27.56], [1.25, 4.95, 26.46], [-0.38, 0.41, 43.64], [3.09, 3.17, 42.67], [-3.42, 7.61, 41.89], [2.23, 4.04, 41.32], [-1.52, 1.55, 40.49], [-4.2, 6.31, 39.64], [-0.56, 0.59, 39.18], [3.15, 3.11, 38.32], [-3.53, 7.73, 37.45], [2.18, 4.09, 37.02], [-1.52, 1.56, 36.15], [-4.19, 6.3, 35.28], [-0.55, 0.58, 34.85], [3.15, 3.11, 33.97], [-3.53, 7.73, 33.1], [2.18, 4.09, 32.67], [-1.52, 1.56, 31.8], [-4.19, 6.3, 30.98], [-0.58, 0.62, 30.51], [3.22, 3.1, 29.66], [-3.5, 7.66, 28.84], [2.28, 3.98, 28.29], [-1.55, 1.57, 27.52], [-4.24, 6.14, 26.51], [-1.42, 5.61, 43.64], [-2.1, 4.21, 42.67], [-0.3, 4.5, 41.89], [-2.96, 5.08, 41.32], [-2.56, 6.75, 40.49], [-1.08, 3.19, 39.64], [-1.6, 5.79, 39.18], [-2.04, 4.15, 38.32], [-0.41, 4.61, 37.45], [-3.01, 5.13, 37.02], [-2.56, 6.75, 36.15], [-1.07, 3.18, 35.28], [-1.59, 5.78, 34.85], [-2.04, 4.15, 33.97], [-0.41, 4.61, 33.1], [-3.01, 5.13, 32.67], [-2.56, 6.75, 31.8], [-1.1, 3.22, 30.95], [-1.63, 5.82, 30.42], [-2.05, 4.17, 29.6], [-0.37, 4.56, 28.79], [-2.87, 4.94, 28.08], [-2.42, 6.55, 26.84], [-0.92, 3.06, 26.55], [1.7, 2.49, 43.64], [1.01, 1.09, 42.67], [-5.5, 5.53, 41.89], [0.15, 1.96, 41.32], [0.56, 3.63, 40.49], [-6.27, 4.23, 39.64], [1.52, 2.67, 39.18], [1.08, 1.03, 38.32], [-5.61, 5.65, 37.45], [0.11, 2.01, 37.02], [0.56, 3.63, 36.15], [-6.27, 4.22, 35.28], [1.53, 2.66, 34.85], [1.08, 1.03, 33.97], [-5.61, 5.65, 33.1], [0.11, 2.01, 32.67], [0.56, 3.63, 31.8], [-6.27, 4.22, 30.97], [1.5, 2.66, 30.47], [1.08, 0.95, 29.64], [-5.56, 5.58, 28.88], [0.22, 1.87, 28.21], [0.55, 3.62, 27.56], [-6.23, 4.22, 26.63]], "largest_force_eV_per_A": 0.165}, "run_times": ["structure search with the learned potential PET-MAD and D3 (192 atoms): 450 s on 16 vCPUs (AMD EPYC).", "r²SCAN+rVV10 potentials and edges of a bulk crystal in our DFT code, 2 runs (6 to 8 atoms): 4 s each on 16 vCPUs (AMD EPYC).", "HSE06 band edges of a bulk crystal in our DFT code, 2 runs (6 to 8 atoms): 4 to 5 s each on 16 vCPUs (AMD EPYC).", "r²SCAN+rVV10 relaxation of a slab in our DFT code, 3 runs (96 to 192 atoms): 56 to 1,291 s each on 16 vCPUs (AMD EPYC).", "r²SCAN+rVV10 single point of a slab in our DFT code, 3 runs (96 to 192 atoms): 55 to 326 s each on 16 vCPUs (AMD EPYC)."]}